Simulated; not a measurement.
{"formula": "Zr5Mn4Au", "space_group": "P4/mmm", "property": "altermagnetism and spin splitting", "method": {"name": "r²SCAN", "program": "dft", "known_error": "Its classing of a given order agreed with a second analysis for all 137 antiferromagnets in our tests, so it is as sure as the calculated order and structure."}, "notes": ["The values leave out spin–orbit coupling.", "The remaining notes are on the crystal's structure and ground state.", "r²SCAN can give a metal moments that are too large, or that the real one lacks, and can choose the wrong order.", "r²SCAN's large moments on Mn made several metals' volumes over 5% too large in our tests."], "caution": "The crystal's structure or ground state is in some doubt; see the notes after the results.", "structure": {"cell": {"a": 3.12, "c": 19.677}, "sites": [["Zr", "1a", 0, 0, 0], ["Zr", "2g", 0, 0, 0.2002], ["Zr", "2g", 0, 0, 0.3965], ["Mn", "2h", 0.5, 0.5, 0.0983], ["Mn", "2h", 0.5, 0.5, 0.2993], ["Au", "1d", 0.5, 0.5, 0.5]], "relaxed_in": "r²SCAN", "starting_structure": "a guess, made by putting other elements into a known structure and scaling its cell"}, "values": {"is_altermagnet": false, "largest_spin_moment_within_a_sphere_μB": 3.7}, "ground_state": {"method": "r²SCAN", "program": "dft", "energy_above_hull_meV_per_atom": 121, "magnetic_order": "antiferromagnetic", "kind_of_order_is_decided_in_this_method": false}, "notes_on_the_results": {"notes": ["In the calculated order, spins are parallel out to 3.12 Å, and opposed in all of the Mn1–Mn1 pairs at 3.87 Å and in none of the Mn1–Mn2 pairs at 3.95 Å. An element's sites are numbered as they come in the structure. The real crystal's pattern can be another.", "It isn't an altermagnet, since a translation takes one spin's atoms to the other's, which makes the two spins' bands the same at every k-point. None of the orders that were searched is one.", "The remaining notes are on the crystal's structure and ground state.", "The crystal's relaxation moved far from the starting structure.", "The magnetic order is undecided, since the lowest states are too close to rank with confidence."]}}